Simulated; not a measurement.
{"film": "amorphous InGaZnO₄", "defect": "one H in an oxygen vacancy", "series": "Single H atoms in oxygen vacancies in amorphous InGaZnO₄, from site to site", "method": "Plane-wave PAW DFT in our DFT code, at the one k-point (¼, ¼, ¼) and at the film's own fixed lattice. r²SCAN found the structures, with the middle of a smooth cutoff at 330 eV in the searches and then at 540 eV. HSE06, DD-PBE0 and HISS are single points at those structures, at 510 eV. DD-PBE0 has 1/ε∞ = 0.276 of exact exchange, by the film's calculated ε∞, and HISS is a double range-separated hybrid. An even number of electrons was relaxed without spin, and then tested for a lower magnetic state in r²SCAN, but in the hybrids only at saddles with a narrow gap. \"HSE06, relaxed\" is no single point, but has each structure converged again in HSE06. At each charge DFT relaxed starting structures about the site, and for a full shell that stayed there a learned potential proposed more. The lowest form at the site was taken, which needn't be the lowest in the cell. Where hops were searched, it then settled, step by step, into any lower minimum that it reaches with its electrons kept, either over less than 0.2 eV or, if that minimum is no hop away, by a way no higher than its lowest hop. Values are for the settled form unless they say otherwise. Only forms with the H on metal were searched, and a hydroxyl beside trapped electrons may lie lower. Further electrons count as the defect's if a metal within 4.2 Å of the H has a good share of them, so their trap may be a new bond beside it. Some starts at −1 moved metals or an O by 1 to 3 Å to make room for one, and how fast such a form arises is unknown. The learned potential followed up only the first round of those starts, and only where that gave a new or lower form. A hop moves an O or H by over 1.5 Å to another site, or changes what an H is bonded to. It keeps any trapped electrons at every minimum and saddle on its way, and in r²SCAN has a barrier back of at least 0.15 eV. Its barrier is r²SCAN's highest saddle over the start, with no zero-point energy or correction for images. Where it has several, those within 0.1 eV of that one were tested too, and some lower ones, as where its prefactor is large. Its rate adds the waiting time over any of them that lengthens the wait by a quarter or more in some method. An untested one may still be the slowest. A rate is along that one way, and counts no time in any minimum but the start. A hop's end may fall further. A single hop may be undone, so these aren't the activation energies of diffusion. Climbing-image nudged elastic bands (NEBs) ran towards the likeliest neighbouring minima. A saddle was sought at each hump, and any that converged was relaxed down both sides, until saddles, or NEBs with no hump, joined the two ends, or a few rounds had run. The lowest hops found are given, with each sort of end in turn. Rates are from harmonic transition-state theory with quantum modes and no thermal expansion, times Skodje and Truhlar's tunnelling factor for a parabolic barrier. A prefactor is one saddle's rate divided by exp(−barrier/kT), so it includes the zero-point energy, which the barrier leaves out. Every method's rate has r²SCAN's prefactor, in which any other mode within 15 cm⁻¹ of zero counts as 15. The modes are the whole cell's, at the lower cutoff. Structures and charges are r²SCAN's. In, Ga and Zn count as bonded to O within 2.65, 2.35 and 2.5 Å, and to H within 2.45, 2.2 and 2.25. A bond to O is broken or made if it passes that by 0.15 Å on both sides. Coordinates are in Å from the O, the vacant site, the H or the middle of two H.", "film's_making": "The film is modelled by 8 cubic, periodic and stoichiometric cells of 168 atoms, with no surface and no hydrogen of their own. A learned potential cooled each from a melt, at 10 K/ps from 1,900 to 700 K, at no pressure. r²SCAN relaxed the cells to zero pressure, though a cube keeps a shear stress of about 1 GPa, and aged them: it put a vacancy (neutral, and +2) or a proton at each O, or a hydride beside each metal atom, relaxed, undid that and relaxed again, and kept any form that was over 0.04 eV lower with no O–O or metal–metal bond. A wider search can still find lower ones. A sputtered or ALD film isn't made so, and its structure may differ.", "known_errors": "At 34 sites r²SCAN's search was repeated with twice the effort and another seed. Of their 50 lowest barriers, 37 stayed within 0.05 eV. The rest moved by a median of 24%, and three several-fold, mostly as the defect began in another form. At the full cutoff and with opposite finite differences, 12 hops' r²SCAN prefactors moved by 0.08 of a decade (root mean square; 20%), but the harmonic approximation itself wasn't tested. Converged again in cells eight times as large, in r²SCAN at the lower cutoff, 61 barriers moved by 0.10 eV (root mean square; 12% of their mean), and most where the defect rearranges the film widely. Nine more had saddles whose filled level lay over r²SCAN's conduction edge or within 0.3 eV of it, and at least four of those ionised. Even with their electrons kept at the defect, the nine fell by 25% on average (17% in HSE06 at those structures), and two by over 75%. At the same structures, 31 r²SCAN barriers differed in VASP by 0.05 eV (root mean square; 6%). Against the RPA at the same structures, 36 barriers of defects with H were on average 12% lower in r²SCAN, and 7 to 8% in HSE06 and DD-PBE0, while HISS's scattered by 12%. For 24 of bare vacancies, the root mean square difference was 5% in HSE06 and DD-PBE0, 10% in r²SCAN and 14% in HISS.", "lab_check": "We found no measured barrier or rate that is known to be this defect's, so these values are unchecked. Models of films' anneals and transistors' drift that were built on like calculations have missed their tests against measurements.", "cell": {"atoms": "In24 Ga24 Zn24 O96", "side_Å": 12.92, "film's_density_g/cm³": 5.84}, "site": "cell 3, site 72 (In2GaZn), an O that was chosen at random, apart from its cell's others", "charges": [{"charge": "+1", "start": {"vacant_O_site_in_the_perfect_film": {"its_metals_(and_how_many_O_each_has)": "Ga at 1.85 Å (4 O), Zn at 2.05 Å (4 O), In at 2.16 Å (6 O), In at 2.55 Å (5 O)", "Bader_charge_e": -1.3, "electron's_potential_energy_over_the_mean_at_O_eV": 0.01}, "hydrogen_is": "H on metal", "hydrogen": [{"nearest_O_Å": 2.696, "its_metals": "Ga at 1.63 Å (3 O), In at 2.13 Å (5 O)", "Bader_charge_e": -0.46}]}, "search": "36 relaxations at neighbouring places, 30 NEBs and 37 saddles", "hops": [{"hop": "from H on metal to a hydroxyl", "saddles_on_the_way": 1, "H_moves_Å": [2.68], "film's_change": {"furthest_move": "In by 0.42 Å"}, "saddle": {"its_unstable_mode_moves_most": "H", "hydrogen": [{"nearest_O_Å": 1.38, "next_O_Å": 2.54, "between_those_O_Å": 3.51, "nearest_O's_metals": "Ga at 1.95 Å (4 O), In at 2.16 Å (5 O), In at 2.32 Å (5 O)", "its_metals": "Ga at 1.81 Å (3 O), In at 2.15 Å (5 O)", "Bader_charge_e": -0.01}], "atoms_within_3.5_Å_of_the_moving_H_xyz": "H 0.00 0.00 0.00; O 0.95 0.36 0.94; Ga -1.66 0.03 -0.72; In 0.74 -1.93 0.59; O -1.29 1.64 -1.44; Ga -0.11 0.19 2.56; O -0.83 -1.48 2.10; O -2.85 0.34 0.74; Ga 0.35 2.25 -2.19; In 2.26 2.08 0.87; O 1.12 3.00 -0.69; O 1.32 0.87 -2.89; Zn 0.14 -0.70 -3.36; O 2.59 -2.21 -0.50; Zn -2.78 -1.54 1.40", "imaginary_wavenumber_cm⁻¹": 1294}, "end": {"hydrogen_is": "a hydroxyl", "hydrogen": [{"nearest_O_Å": 0.976, "next_O_Å": 2.2, "between_those_O_Å": 3.16, "nearest_O's_metals": "Ga at 1.98 Å (4 O), In at 2.26 Å (6 O), In at 2.64 Å (5 O)", "Bader_charge_e": 0.58}], "trapped_electrons": {"of_the_highest_filled_level": "Ga with 3 O has 22% (and gains 0.73 e), In with 5 O has 15% (and gains 0.46 e)", "closest_of_those_metals": "Ga–In at 2.90 Å, against 3.56 in the perfect film"}}, "end_over_the_start_eV": {"r²SCAN": 0.14, "HSE06": 0.1, "DD-PBE0": 0.13, "HISS": 0.27, "HSE06, relaxed": 0.1}, "barrier_eV": {"r²SCAN": 1.31, "HSE06": 1.36, "DD-PBE0": 1.4, "HISS": 1.58, "HSE06, relaxed": 1.36}, "barrier's_range_across_methods": {"eV": 0.27, "percent_of_their_mean": 19}, "zero-point_change_eV": -0.07, "rates": {"100 °C": {"prefactor_THz": 320.0, "log10_of_the_rate_per_second": {"r²SCAN": -3.2, "HSE06": -3.9, "DD-PBE0": -4.4, "HISS": -6.8, "HSE06, relaxed": -3.9}, "range_in_decades": 3.6, "H's_rate_over_D's": 4.0}, "250 °C": {"prefactor_THz": 100.0, "log10_of_the_rate_per_second": {"r²SCAN": 1.4, "HSE06": 0.9, "DD-PBE0": 0.5, "HISS": -1.2, "HSE06, relaxed": 0.9}, "range_in_decades": 2.6, "H's_rate_over_D's": 2.2}, "400 °C": {"prefactor_THz": 69.0, "log10_of_the_rate_per_second": {"r²SCAN": 4.0, "HSE06": 3.7, "DD-PBE0": 3.3, "HISS": 2.0, "HSE06, relaxed": 3.7}, "range_in_decades": 2.0, "H's_rate_over_D's": 1.8}}}, {"hop": "from H on metal to a hydroxyl", "saddles_on_the_way": 1, "H_moves_Å": [2.61], "film's_change": {"furthest_move": "Zn by 0.90 Å", "move_over_0.5_Å": "1 Zn", "bonds_broken": "1 Zn–O", "bonds_made": "1 Zn–O"}, "saddle": {"its_unstable_mode_moves_most": "H", "hydrogen": [{"nearest_O_Å": 1.33, "next_O_Å": 2.41, "between_those_O_Å": 2.97, "nearest_O's_metals": "Ga at 1.91 Å (4 O), Zn at 2.25 Å (4 O), Zn at 2.26 Å (5 O), In at 2.33 Å (5 O)", "its_metals": "Ga at 1.82 Å (3 O), In at 2.08 Å (5 O), Zn at 2.14 Å (4 O)", "Bader_charge_e": 0.02}], "atoms_within_3.5_Å_of_the_moving_H_xyz": "H 0.00 0.00 0.00; O 0.21 -0.26 1.29; Ga -0.70 1.05 -1.32; In 1.94 -0.73 -0.20; Zn -1.97 -0.42 0.72; O -1.91 1.46 0.12; Ga 1.07 1.36 1.81; O 2.22 1.41 0.31; O -2.02 -2.00 -0.33; O 1.17 -2.64 -0.49; O -0.14 2.66 -1.93; O -1.77 0.42 -2.76; Zn -0.51 -1.66 2.91; In -1.96 -1.59 -2.34", "imaginary_wavenumber_cm⁻¹": 1340}, "end": {"hydrogen_is": "a hydroxyl", "hydrogen": [{"nearest_O_Å": 0.976, "next_O_Å": 1.86, "between_those_O_Å": 2.79, "nearest_O's_metals": "Ga at 1.92 Å (4 O), Zn at 2.17 Å (5 O), In at 2.42 Å (5 O)", "Bader_charge_e": 0.58}], "trapped_electrons": {"of_the_highest_filled_level": "Ga with 3 O has 22% (and gains 0.68 e), In with 5 O has 16% (and gains 0.48 e)", "closest_of_those_metals": "Ga–In at 2.79 Å, against 3.56 in the perfect film"}}, "end_over_the_start_eV": {"r²SCAN": 0.42, "HSE06": 0.37, "DD-PBE0": 0.4, "HISS": 0.6}, "barrier_eV": {"r²SCAN": 1.56, "HSE06": 1.6, "DD-PBE0": 1.65, "HISS": 1.85, "HSE06, relaxed": 1.6}, "barrier's_range_across_methods": {"eV": 0.29, "percent_of_their_mean": 18}, "zero-point_change_eV": -0.06, "rates": {"100 °C": {"prefactor_THz": 390.0, "log10_of_the_rate_per_second": {"r²SCAN": -6.4, "HSE06": -7.1, "DD-PBE0": -7.6, "HISS": -10.4, "HSE06, relaxed": -7.0}, "range_in_decades": 4.0, "H's_rate_over_D's": 4.2}, "250 °C": {"prefactor_THz": 120.0, "log10_of_the_rate_per_second": {"r²SCAN": -0.9, "HSE06": -1.4, "DD-PBE0": -1.8, "HISS": -3.8, "HSE06, relaxed": -1.4}, "range_in_decades": 2.8, "H's_rate_over_D's": 2.2}, "400 °C": {"prefactor_THz": 77.0, "log10_of_the_rate_per_second": {"r²SCAN": 2.2, "HSE06": 1.9, "DD-PBE0": 1.6, "HISS": 0.0, "HSE06, relaxed": 1.9}, "range_in_decades": 2.2, "H's_rate_over_D's": 1.8}}, "notes": ["At the end, relaxing in HSE06 led to another structure, with a move of 0.6 Å, so that has no value."]}, {"hop": "H moves among the metals", "saddles_on_the_way": 2, "H_moves_Å": [4.1], "film's_change": {"furthest_move": "Ga by 0.98 Å", "move_over_0.5_Å": "1 Ga, 2 Zn and 3 O", "bonds_broken": "1 Zn–O", "bonds_made": "1 Ga–O and 3 Zn–O"}, "saddle": {"its_unstable_mode_moves_most": "H", "hydrogen": [{"nearest_O_Å": 2.355, "its_metals": "Zn at 1.68 Å (4 O), In at 2.36 Å (5 O)", "Bader_charge_e": -0.45}], "atoms_within_3.5_Å_of_the_moving_H_xyz": "H 0.00 0.00 0.00; Zn 0.78 -0.89 -1.19; O -1.19 0.52 1.96; In -1.00 -1.55 1.47; O 0.82 -2.27 0.42; O -0.85 1.13 -2.24; In 0.09 2.11 1.63; O -0.79 -2.04 -1.98; O 2.78 -0.35 -0.94; O 1.83 2.40 0.41; Ga 2.92 0.92 0.35; Zn -1.85 -0.57 -2.46; Zn 1.88 -1.66 1.91; Ga -1.70 2.43 -1.35; O -0.96 3.23 0.13", "imaginary_wavenumber_cm⁻¹": 215}, "end": {"hydrogen_is": "H on metal", "hydrogen": [{"nearest_O_Å": 2.487, "its_metals": "In at 1.82 Å (5 O), Ga at 1.90 Å (4 O)", "Bader_charge_e": -0.45}]}, "end_over_the_start_eV": {"r²SCAN": 1.18, "HSE06": 1.19, "DD-PBE0": 1.21, "HISS": 1.38, "HSE06, relaxed": 1.18}, "barrier_eV": {"r²SCAN": 1.69, "HSE06": 1.73, "DD-PBE0": 1.76, "HISS": 1.99, "HSE06, relaxed": 1.72}, "barrier's_range_across_methods": {"eV": 0.3, "percent_of_their_mean": 17}, "zero-point_change_eV": -0.09, "rates": {"100 °C": {"prefactor_THz": 270.0, "log10_of_the_rate_per_second": {"r²SCAN": -8.4, "HSE06": -8.9, "DD-PBE0": -9.3, "HISS": -12.5, "HSE06, relaxed": -8.7}, "range_in_decades": 4.0, "H's_rate_over_D's": 1.5}, "250 °C": {"prefactor_THz": 170.0, "log10_of_the_rate_per_second": {"r²SCAN": -2.1, "HSE06": -2.4, "DD-PBE0": -2.7, "HISS": -4.9, "HSE06, relaxed": -2.3}, "range_in_decades": 2.9, "H's_rate_over_D's": 1.4}, "400 °C": {"prefactor_THz": 140.0, "log10_of_the_rate_per_second": {"r²SCAN": 1.5, "HSE06": 1.2, "DD-PBE0": 1.0, "HISS": -0.8, "HSE06, relaxed": 1.3}, "range_in_decades": 2.2, "H's_rate_over_D's": 1.3}}}]}], "note_on_the_runs": "A run of rough relaxations has up to four, with the time of all and the steps of the longest.", "run_times": ["rough r²SCAN relaxations of a search, in our DFT code, 9 runs (168 atoms): 213 to 520 s each on 8 vCPUs (AMD EPYC).", "rough r²SCAN bands, with their saddles and descents, in our DFT code, 30 runs (168 atoms): 129 to 1,681 s each on 8 vCPUs (AMD EPYC).", "r²SCAN saddle search and single point, in our DFT code, 3 runs (168 atoms): 272 to 296 s each on 8 vCPUs (AMD EPYC).", "single points in HSE06, DD-PBE0, HISS, with the search for lower states, in our DFT code, 6 runs (168 atoms): 37 to 54 s each on one H200.", "HSE06 saddle search and single point, in our DFT code, 3 runs (168 atoms): 26 to 30 s each on one H200.", "r²SCAN relaxation and single point, in our DFT code, 3 runs (168 atoms): 212 to 348 s each on 8 vCPUs (AMD EPYC).", "HSE06 relaxation and single point, in our DFT code, 2 runs (168 atoms): 22 to 28 s each on one H200.", "the whole cell's rough r²SCAN force constants, by finite differences, in our DFT code, 4 runs (168 atoms): 166 to 172 s each on one H200.", "HSE06 relaxation and single point, in our DFT code (168 atoms): 26 s on one H100."]}